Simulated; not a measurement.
{"material": "Fm-3m TbAs(100) on Fm-3m SrSe(100)", "family": "metals on semiconductors and insulators", "design": {"substrate": "SrSe", "film": "TbAs", "fit": 1}, "method": "One abrupt interface between two stoichiometric slabs in vacuum, at 0 K, with the film strained to the substrate. Indices are on the axes of each space group's standard setting. Each crystal was relaxed beforehand in r²SCAN+rVV10 in VASP. The learned potential PET-MAD ranked its faces and endings, and with D3 chose the arrangement, and but for magnetic metals and some other magnets set the film's thinning and inner displacements and each slab's far face, which DFT holds as they are. r²SCAN+rVV10 in our DFT code (PAW, 480 eV, dipole correction) relaxed up to 6 Å on each side of the interface, and the same atoms of each slab alone, for up to three pairs of endings. The values are those of the pair with the highest work of separation less the cost of its two cuts, which is the potential's less what the bare slabs gain in DFT. Band edges are those of the unstrained bulk crystals in HSE06, plus any spin–orbit shift from r²SCAN in VASP, lined up by the atoms' potentials in each slab's middle, and followed to the interface along any field there.", "check_against_measurements": {"summary": "The barriers were compared with published measurements on 249 pairs, whatever face was measured and with a pair's two barriers related by its measured gap, and were 0.45 eV off for electrons and 0.53 for holes (root mean square), with the largest misses on wide gaps. Their differences between two substrates under one metal beat predicting none, though for electrons only narrowly without the gaps of over 5 eV, but those between two metals on one substrate didn't: they were 0.44 eV off against 0.38, though 70% of those measured at 0.2 eV or more had the right sign. The works were compared with those of 62 pairs, mostly from liquid drops on ceramics or glass and then raised by 28% (the median by which the solid metals' calculated surface energies exceed their liquids' measured surface tensions), and were 0.76 J/m² too high on average, most of all on nitrides, SiC and diamond, and their differences were worse than predicting none (1.04 against 0.54 J/m²). The dipole is unchecked. Where two metals' barriers were calculated to differ by 0.65 eV or more, the measured difference was typically a third of that, so a ranking of metals is the calculation's, and may not hold in real contacts. The 25 electron barriers that were calculated at 0.6 eV or less, with 1.5 eV or more for holes, were 0.5 eV too low on average. About a fifth of the library was added after this comparison: most of its magnets, ordered alloys and semimetals, every crystal of over 24 atoms, and those with Pr, Nd or a noble gas. Eleven electron barriers with those metals, seven of them Cr's, were then 0.77 eV off, or 0.43 without Cr on BN, which was 2.2 eV too low. Three more were stopped unfinished.", "properties": {"electron barrier": {"bar": "missed, with an error in a change of substrate of 0.63 eV, against a bar of 0.40 and 1.31 for predicting no change", "least_change_taken_as_resolved": "0.65 eV"}, "hole barrier": {"bar": "missed, with an error in a change of substrate of 0.80 eV, against a bar of 0.40 and 1.71 for predicting no change", "least_change_taken_as_resolved": "0.8 eV"}}, "failed": {"a barrier's change between two metals on one substrate": "an error of 0.44 eV, against a bar of 0.40 and 0.38 for predicting no change", "work of separation": "an error in a change of 1.04 J/m², against a bar of 0.45 and 0.54 for predicting no change"}}, "known_limit": "Against measurements of liquid metals on crystals with a gap, this method's works of separation did worse than predicting no change. They are those of ideal, clean faces, and can be many times the measured ones, above all on diamond, SiC and nitrides. Where our DFT code holds a lanthanide's 4f shell in the core, it uses pslibrary's PAW files with an added f projector. That projector was set by agreement with VASP, so a repeat in VASP isn't wholly independent. Our DFT code often warns that a k-mesh, which is shifted off Γ, lacks the crystal's symmetry. For 107 bulk crystals with that warning, the HSE06 gaps were within 0.1 eV of VASP's. Its effect on the slabs is untested.", "warnings": ["The 4f electrons of Tb are held in the core, as for a trivalent atom, by pslibrary's PAW files with an added f projector that was set by agreement with VASP.", "Nothing tests how far the two crystals would react in time, or whether this interface could be grown. Other faces, endings or oxygen contents can give very different values."], "caution": "Some of these results are doubtful; see the notes after them.", "substrate": {"formula": "SrSe", "space_group": "Fm-3m", "lattice_lengths_A": [6.251, 6.251, 6.251], "face": "(100)", "cells_in_the_ending": 1, "outer_planes_before_relaxing": "SrSe, SrSe at 3.1 Å", "on_the_relaxed_bare_face": "each element's outermost atom lies at a depth of 0.0 Å for Se and 0.1 Å for Sr", "hse06_gap_eV": 2.94, "r2scan_rvv10_gap_without_spin_orbit_coupling_eV": 2.6, "spin_orbit_coupling_included": true, "bare_ionisation_energy_eV": 4.91, "bare_electron_affinity_eV": 1.97}, "film": {"formula": "TbAs", "space_group": "Fm-3m", "lattice_lengths_A": [5.824, 5.824, 5.824], "face": "(100)", "cells_in_the_ending": 1, "outer_planes_before_relaxing": "TbAs, TbAs at 2.9 Å", "on_the_relaxed_bare_face": "each element's outermost atom lies at a depth of 0.0 Å for As and 0.1 Å for Tb", "note": "The lattice lengths are the unstrained crystal's, and the bare levels the strained film's.", "bare_work_function_eV": 4.02}, "fit": "9 cells of TbAs(100) on 8 of SrSe(100), with [01-1] along [001], in 156.3 Å² and 168 atoms; the film is strained by +1.2% and +1.2% in the plane and −0.1% along its normal", "values": {"electron_barrier_eV": 1.53, "hole_barrier_eV": 1.41, "work_of_separation_J_per_m2": 0.44, "shortest_distance_across_A": 3.15, "interface_dipole_eV": 0.53}, "standard_errors": {}, "definitions": {"electron_barrier_eV": "The substrate's conduction edge less the Fermi level.", "hole_barrier_eV": "The Fermi level less the substrate's valence edge.", "work_of_separation_J_per_m2": "The energy to part the interface into two relaxed slabs, with the film still strained.", "shortest_distance_across_A": "The shortest distance between an atom of the substrate and one of the film.", "interface_dipole_eV": "How far joining raises the film's levels against the substrate's, from where a common vacuum level puts them."}, "search": ["the learned potential PET-MAD, with D3's dispersion, relaxed 32 placings, and has a work of separation of 0.43 J/m² for this one", "SrSe ends, before relaxing and in one cell of its face, in SrSe, SrSe at 3.1 Å", "TbAs ends, before relaxing and in one cell of its face, in TbAs, TbAs at 2.9 Å", "the potential has no spin, and was given Y in place of Tb"], "other_endings": [], "bonding": "shortest distance across 3.15 Å (Tb–Se, the film's atom first); contacts within 1.17 times their covalent radii and 0.7 Å of both atoms' shortest: Tb–Se 3.2 per nm² at 3.15–3.65 Å, As–Sr 2.6 per nm² at 3.50–3.52 Å, Tb–Sr 7.7 per nm² at 3.75–4.18 Å", "structure": {"cell_A": [[8.84, 8.84, 0.0], [-8.84, 8.84, 0.0], [0.0, 0.0, 40.96]], "symbols": "Sr Se Sr Se Sr Se Sr Se Sr Se Sr Se Sr Se Sr Se Sr Se Sr Se Sr Se Sr Se Sr Se Sr Se Sr Se Sr Se Sr Se Sr Se Sr Se Sr Se Sr Se Sr Se Sr Se Sr Se Sr Se Sr Se Sr Se Sr Se Sr Se Sr Se Sr Se Sr Se Sr Se Sr Se Sr Se Sr Se Sr Se Sr Se Sr Se Sr Se Sr Se Sr Se Sr Se Sr Se Sr Se Sr Se Sr Se Sr Se Tb As Tb As Tb As Tb As Tb As Tb As Tb As Tb As Tb As Tb As Tb As Tb As Tb As Tb As Tb As Tb As Tb As Tb As Tb As Tb As Tb As Tb As Tb As Tb As Tb As Tb As Tb As Tb As Tb As Tb As Tb As Tb As Tb As Tb As Tb As Tb As", "substrate_atoms": 96, "positions_from_the_learned_potential_A": [[-2.21, 6.63, 6.7], [-4.42, 4.42, 6.62], [-4.42, 4.43, 9.74], [-2.21, 6.63, 9.76], [-2.21, 6.63, 12.87], [4.42, 13.26, 12.87], [4.42, 13.26, 16.0], [-2.21, 6.63, 16.0], [-2.21, 6.63, 19.14], [4.4, 13.24, 19.15], [4.4, 13.24, 22.19], [-2.21, 6.63, 22.24], [-2.21, 11.05, 6.7], [-4.42, 8.84, 6.62], [-4.42, 8.85, 9.74], [-2.21, 11.05, 9.76], [-2.21, 11.05, 12.87], [-4.42, 8.84, 12.87], [-4.42, 8.84, 16.0], [-2.21, 11.05, 16.0], [-2.25, 11.05, 19.14], [-4.41, 8.82, 19.09], [-4.4, 8.82, 22.22], [-2.29, 11.05, 22.26], [2.21, 2.21, 6.7], [0.0, 0.0, 6.62], [-8.84, 8.85, 9.74], [2.21, 2.21, 9.76], [2.21, 2.21, 12.87], [0.0, 0.0, 12.87], [0.0, 0.0, 16.0], [2.21, 2.21, 16.0], [-6.63, 11.05, 19.09], [-0.01, 17.67, 19.09], [-0.02, 17.66, 22.22], [-6.63, 11.05, 22.07], [2.21, 6.63, 6.7], [0.0, 4.42, 6.62], [0.0, 4.43, 9.74], [2.21, 6.63, 9.76], [2.21, 6.63, 12.87], [-0.0, 4.42, 12.87], [-0.0, 4.42, 16.0], [2.21, 6.63, 16.0], [2.21, 6.59, 19.14], [-0.01, 4.43, 19.09], [-0.02, 4.43, 22.22], [2.21, 6.54, 22.26], [2.21, 11.05, 6.7], [0.0, 8.84, 6.62], [0.0, 8.85, 9.74], [2.21, 11.05, 9.76], [2.21, 11.05, 12.87], [-0.0, 8.84, 12.87], [0.0, 8.84, 16.0], [2.21, 11.05, 16.0], [2.21, 11.05, 19.13], [0.02, 8.85, 19.14], [0.02, 8.86, 22.19], [2.21, 11.05, 22.38], [-6.63, 6.63, 6.7], [0.0, 13.27, 6.62], [0.0, 13.27, 9.74], [-6.63, 6.63, 9.76], [-6.63, 6.63, 12.87], [0.0, 13.26, 12.87], [0.0, 13.26, 16.0], [2.21, 15.47, 16.0], [-6.63, 6.67, 19.14], [0.01, 13.24, 19.14], [0.01, 13.23, 22.19], [-6.63, 6.7, 22.26], [6.63, 6.63, 6.7], [4.42, 4.42, 6.62], [-4.42, 13.27, 9.74], [6.63, 6.63, 9.76], [6.63, 6.63, 12.87], [-4.42, 13.26, 12.87], [-4.42, 13.26, 16.0], [6.63, 6.63, 16.0], [6.63, 6.63, 19.13], [-4.41, 13.27, 19.09], [-4.4, 13.27, 22.22], [6.62, 6.63, 22.25], [-2.21, 2.21, 6.7], [4.42, 8.84, 6.62], [4.43, 8.85, 9.74], [-2.21, 2.21, 9.76], [6.63, 11.05, 12.87], [4.42, 8.84, 12.87], [4.42, 8.84, 16.0], [6.63, 11.05, 16.0], [-2.17, 2.21, 19.14], [4.4, 8.85, 19.14], [4.4, 8.86, 22.19], [-2.13, 2.2, 22.26], [-0.72, 5.13, 34.2], [-3.66, 5.13, 34.34], [-3.66, 5.13, 31.42], [-0.71, 5.13, 31.39], [-0.69, 5.11, 28.5], [-0.72, 8.07, 28.54], [-3.64, 5.16, 25.79], [-0.69, 5.11, 25.57], [2.23, 8.08, 34.2], [-0.71, 8.08, 34.34], [-0.71, 8.08, 31.42], [2.23, 8.08, 31.39], [2.23, 8.1, 28.5], [2.23, 11.03, 28.51], [-0.75, 8.05, 25.79], [2.23, 8.12, 25.6], [5.18, 11.03, 34.2], [2.23, 11.03, 34.34], [2.23, 11.02, 31.42], [5.18, 11.02, 31.39], [5.16, 11.03, 28.5], [-3.65, 5.14, 28.54], [2.23, 11.03, 25.54], [5.14, 11.03, 25.59], [-6.61, 11.03, 34.2], [-0.71, 2.18, 34.34], [-0.71, 2.18, 31.42], [-6.61, 11.02, 31.39], [-6.61, 11.03, 28.51], [2.23, 5.15, 28.52], [-0.75, 2.19, 25.67], [-6.61, 11.03, 25.68], [-3.66, 13.97, 34.2], [2.23, 5.13, 34.34], [2.23, 5.13, 31.42], [-3.66, 13.97, 31.39], [-3.69, 13.95, 28.5], [5.19, 8.07, 28.54], [2.23, 5.17, 25.66], [-3.69, 13.95, 25.58], [-0.72, 16.92, 34.2], [5.18, 8.08, 34.34], [5.18, 8.08, 31.42], [-0.71, 16.92, 31.39], [-0.69, 16.95, 28.5], [-0.73, 2.19, 28.52], [5.21, 8.05, 25.78], [-0.69, 16.95, 25.58], [-3.66, 8.08, 34.2], [-6.61, 8.08, 34.34], [-6.61, 8.08, 31.42], [-3.66, 8.08, 31.39], [-3.69, 8.1, 28.5], [-3.65, 11.03, 28.52], [-6.61, 8.05, 25.66], [-3.69, 8.11, 25.58], [-0.72, 11.03, 34.2], [-3.66, 11.03, 34.34], [-3.66, 11.02, 31.42], [-0.71, 11.02, 31.39], [-0.69, 11.03, 28.5], [-0.72, 13.98, 28.54], [-3.64, 11.03, 25.67], [-0.68, 11.03, 25.59], [2.23, 13.97, 34.2], [-0.71, 13.97, 34.34], [-0.71, 13.97, 31.42], [2.23, 13.97, 31.39], [2.23, 13.95, 28.5], [-6.61, 8.07, 28.52], [-0.74, 14.0, 25.79], [2.23, 13.94, 25.59]], "relaxed_positions_A": [[-2.21, 6.63, 6.7], [-4.42, 4.42, 6.62], [-4.42, 4.43, 9.74], [-2.21, 6.63, 9.76], [-2.21, 6.63, 12.87], [4.42, 13.26, 12.87], [4.42, 13.26, 16.0], [-2.21, 6.63, 16.0], [-2.21, 6.63, 19.13], [4.4, 13.25, 19.15], [4.4, 13.24, 22.2], [-2.21, 6.63, 22.27], [-2.21, 11.05, 6.7], [-4.42, 8.84, 6.62], [-4.42, 8.85, 9.74], [-2.21, 11.05, 9.76], [-2.21, 11.05, 12.87], [-4.42, 8.84, 12.87], [-4.42, 8.84, 16.0], [-2.21, 11.05, 16.0], [-2.24, 11.05, 19.13], [-4.4, 8.82, 19.09], [-4.41, 8.83, 22.21], [-2.3, 11.05, 22.27], [2.21, 2.21, 6.7], [0.0, 0.0, 6.62], [-8.84, 8.85, 9.74], [2.21, 2.21, 9.76], [2.21, 2.21, 12.87], [0.0, 0.0, 12.87], [0.0, 0.0, 16.0], [2.21, 2.21, 16.0], [-6.63, 11.05, 19.08], [-0.02, 17.66, 19.09], [-0.01, 17.67, 22.21], [-6.63, 11.05, 22.06], [2.21, 6.63, 6.7], [0.0, 4.42, 6.62], [0.0, 4.43, 9.74], [2.21, 6.63, 9.76], [2.21, 6.63, 12.87], [0.0, 4.42, 12.87], [0.0, 4.42, 16.0], [2.21, 6.63, 16.0], [2.21, 6.59, 19.13], [-0.02, 4.43, 19.09], [-0.01, 4.43, 22.21], [2.21, 6.54, 22.27], [2.21, 11.05, 6.7], [0.0, 8.84, 6.62], [0.0, 8.85, 9.74], [2.21, 11.05, 9.76], [2.21, 11.05, 12.87], [0.0, 8.84, 12.87], [0.0, 8.84, 16.0], [2.21, 11.05, 16.0], [2.21, 11.05, 19.12], [0.01, 8.85, 19.15], [0.02, 8.86, 22.19], [2.21, 11.05, 22.39], [-6.63, 6.63, 6.7], [0.0, 13.27, 6.62], [0.0, 13.27, 9.74], [-6.63, 6.63, 9.76], [-6.63, 6.63, 12.87], [0.0, 13.26, 12.87], [0.0, 13.26, 16.0], [2.21, 15.47, 16.0], [-6.63, 6.66, 19.14], [0.01, 13.24, 19.15], [0.02, 13.24, 22.19], [-6.63, 6.72, 22.28], [6.63, 6.63, 6.7], [4.42, 4.42, 6.62], [-4.42, 13.27, 9.74], [6.63, 6.63, 9.76], [6.63, 6.63, 12.87], [-4.42, 13.26, 12.87], [-4.42, 13.26, 16.0], [6.63, 6.63, 16.0], [6.63, 6.63, 19.13], [-4.4, 13.27, 19.09], [-4.41, 13.26, 22.21], [6.63, 6.63, 22.27], [-2.21, 2.21, 6.7], [4.42, 8.84, 6.62], [4.43, 8.85, 9.74], [-2.21, 2.21, 9.76], [6.63, 11.05, 12.87], [4.42, 8.84, 12.87], [4.42, 8.84, 16.0], [6.63, 11.05, 16.0], [-2.18, 2.21, 19.13], [4.41, 8.85, 19.15], [4.4, 8.86, 22.2], [-2.12, 2.21, 22.27], [-0.72, 5.14, 34.21], [-3.66, 5.14, 34.35], [-3.66, 5.13, 31.43], [-0.72, 5.14, 31.4], [-0.69, 5.11, 28.51], [-0.72, 8.07, 28.54], [-3.64, 5.16, 25.78], [-0.69, 5.11, 25.58], [2.23, 8.08, 34.21], [-0.72, 8.08, 34.35], [-0.71, 8.08, 31.43], [2.23, 8.08, 31.4], [2.23, 8.1, 28.5], [2.23, 11.03, 28.53], [-0.74, 8.06, 25.78], [2.23, 8.12, 25.58], [5.18, 11.03, 34.21], [2.23, 11.03, 34.35], [2.23, 11.03, 31.43], [5.18, 11.03, 31.4], [5.15, 11.03, 28.5], [-3.65, 5.14, 28.54], [2.23, 11.03, 25.53], [5.14, 11.03, 25.58], [-6.61, 11.03, 34.21], [-0.72, 2.19, 34.35], [-0.71, 2.19, 31.43], [-6.61, 11.03, 31.4], [-6.61, 11.03, 28.5], [2.23, 5.15, 28.52], [-0.75, 2.19, 25.65], [-6.61, 11.03, 25.62], [-3.67, 13.98, 34.21], [2.23, 5.14, 34.35], [2.23, 5.13, 31.43], [-3.66, 13.98, 31.4], [-3.69, 13.95, 28.51], [5.19, 8.07, 28.54], [2.23, 5.17, 25.65], [-3.69, 13.95, 25.58], [-0.72, 16.92, 34.21], [5.18, 8.08, 34.35], [5.18, 8.08, 31.43], [-0.72, 16.92, 31.4], [-0.69, 16.95, 28.51], [-0.73, 2.19, 28.52], [5.2, 8.05, 25.78], [-0.69, 16.95, 25.58], [-3.67, 8.08, 34.21], [-6.61, 8.08, 34.35], [-6.61, 8.08, 31.43], [-3.66, 8.08, 31.4], [-3.69, 8.11, 28.51], [-3.65, 11.03, 28.52], [-6.61, 8.05, 25.65], [-3.69, 8.11, 25.58], [-0.72, 11.03, 34.21], [-3.66, 11.03, 34.35], [-3.66, 11.03, 31.43], [-0.72, 11.03, 31.4], [-0.69, 11.03, 28.5], [-0.72, 13.98, 28.54], [-3.63, 11.03, 25.65], [-0.68, 11.03, 25.58], [2.23, 13.98, 34.21], [-0.72, 13.98, 34.35], [-0.71, 13.98, 31.43], [2.23, 13.98, 31.4], [2.23, 13.95, 28.5], [-6.61, 8.07, 28.52], [-0.74, 14.0, 25.78], [2.23, 13.94, 25.58]], "largest_force_eV_per_A": 0.027}, "notes_on_the_results": {"warnings": ["TbAs has few states at its Fermi level, which its faces, strain or doping can therefore move, and it's calculated without spin–orbit coupling."]}, "run_times": ["structure search with the learned potential PET-MAD and D3 (168 atoms): 108 s on 16 vCPUs (AMD EPYC).", "r²SCAN+rVV10 potentials and edges of a bulk crystal in our DFT code (2 atoms): 7 s on 16 vCPUs (Intel Xeon).", "HSE06 band edges of a bulk crystal in our DFT code (2 atoms): 6 s on 16 vCPUs (AMD EPYC).", "r²SCAN+rVV10 relaxation of a slab in our DFT code, 3 runs (72 to 168 atoms): 41 to 597 s each on 16 vCPUs (AMD EPYC).", "r²SCAN+rVV10 single point of a slab in our DFT code (168 atoms): 598 s on 60 vCPUs (Intel Xeon).", "r²SCAN+rVV10 single point of a slab in our DFT code, 2 runs (72 to 96 atoms): 62 to 646 s each on 16 vCPUs (AMD EPYC, Intel Xeon)."]}